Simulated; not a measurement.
{"material": "Pnma PtSi(101) on P-42₁m BaS₃(101)", "family": "metals on semiconductors and insulators", "design": {"substrate": "BaS3", "film": "PtSi", "fit": 1}, "method": "One abrupt interface between two stoichiometric slabs in vacuum, at 0 K, with the film strained to the substrate. Indices are on the axes of each space group's standard setting. Each crystal was relaxed beforehand in r²SCAN+rVV10 in VASP. The learned potential PET-MAD ranked its faces and endings, and with D3 chose the arrangement, and but for magnetic metals and some other magnets set the film's thinning and inner displacements and each slab's far face, which DFT holds as they are. r²SCAN+rVV10 in our DFT code (PAW, 480 eV, dipole correction) relaxed up to 6 Å on each side of the interface, and the same atoms of each slab alone, for up to three pairs of endings. The values are those of the pair with the highest work of separation less the cost of its two cuts, which is the potential's less what the bare slabs gain in DFT. Band edges are those of the unstrained bulk crystals in HSE06, plus any spin–orbit shift from r²SCAN in VASP, lined up by the atoms' potentials in each slab's middle, and followed to the interface along any field there.", "check_against_measurements": {"summary": "The barriers were compared with published measurements on 249 pairs, whatever face was measured and with a pair's two barriers related by its measured gap, and were 0.45 eV off for electrons and 0.53 for holes (root mean square), with the largest misses on wide gaps. Their differences between two substrates under one metal beat predicting none, though for electrons only narrowly without the gaps of over 5 eV, but those between two metals on one substrate didn't: they were 0.44 eV off against 0.38, though 70% of those measured at 0.2 eV or more had the right sign. The works were compared with those of 62 pairs, mostly from liquid drops on ceramics or glass and then raised by 28% (the median by which the solid metals' calculated surface energies exceed their liquids' measured surface tensions), and were 0.76 J/m² too high on average, most of all on nitrides, SiC and diamond, and their differences were worse than predicting none (1.04 against 0.54 J/m²). The dipole is unchecked. Where two metals' barriers were calculated to differ by 0.65 eV or more, the measured difference was typically a third of that, so a ranking of metals is the calculation's, and may not hold in real contacts. The 25 electron barriers that were calculated at 0.6 eV or less, with 1.5 eV or more for holes, were 0.5 eV too low on average. About a fifth of the library was added after this comparison: most of its magnets, ordered alloys and semimetals, every crystal of over 24 atoms, and those with Pr, Nd or a noble gas. Eleven electron barriers with those metals, seven of them Cr's, were then 0.77 eV off, or 0.43 without Cr on BN, which was 2.2 eV too low. Three more were stopped unfinished.", "properties": {"electron barrier": {"bar": "missed, with an error in a change of substrate of 0.63 eV, against a bar of 0.40 and 1.31 for predicting no change", "least_change_taken_as_resolved": "0.65 eV"}, "hole barrier": {"bar": "missed, with an error in a change of substrate of 0.80 eV, against a bar of 0.40 and 1.71 for predicting no change", "least_change_taken_as_resolved": "0.8 eV"}}, "failed": {"a barrier's change between two metals on one substrate": "an error of 0.44 eV, against a bar of 0.40 and 0.38 for predicting no change", "work of separation": "an error in a change of 1.04 J/m², against a bar of 0.45 and 0.54 for predicting no change"}}, "known_limit": "Against measurements of liquid metals on crystals with a gap, this method's works of separation did worse than predicting no change. They are those of ideal, clean faces, and can be many times the measured ones, above all on diamond, SiC and nitrides.", "warnings": ["Nothing tests how far the two crystals would react in time, or whether this interface could be grown. Other faces, endings or oxygen contents can give very different values."], "caution": "Some of these results are doubtful; see the notes after them.", "substrate": {"formula": "BaS3", "space_group": "P-42_1m", "lattice_lengths_A": [6.869, 6.869, 4.164], "face": "(101)", "cells_in_the_ending": 1, "outer_planes_before_relaxing": "S, Ba at 0.6 Å, S₂ at 1.3 Å, S₂ at 1.6 Å", "on_the_relaxed_bare_face": "each element's outermost atom lies at a depth of 0.0 Å for S and 0.8 Å for Ba", "hse06_gap_eV": 2.45, "r2scan_rvv10_gap_without_spin_orbit_coupling_eV": 1.77, "spin_orbit_coupling_included": true, "bare_ionisation_energy_eV": 5.06, "bare_electron_affinity_eV": 2.61}, "film": {"formula": "PtSi", "space_group": "Pnma", "lattice_lengths_A": [5.611, 3.606, 5.932], "face": "(101)", "cells_in_the_ending": 1, "outer_planes_before_relaxing": "Pt₂Si, Si at 0.9 Å, Si at 1.7 Å, Pt₂Si at 2.5 Å", "on_the_relaxed_bare_face": "each element's outermost atom lies at a depth of 0.0 Å for Si and 0.5 Å for Pt", "note": "The lattice lengths are the unstrained crystal's, and the bare levels the strained film's.", "bare_work_function_eV": 5.09}, "fit": "2 cells of PtSi(101) on 1 of BaS₃(101), with [010] along [010], in 55.2 Å² and 96 atoms; the film is strained by −1.6% and −4.8% in the plane and +3.5% along its normal", "values": {"electron_barrier_eV": 1.73, "hole_barrier_eV": 0.72, "work_of_separation_J_per_m2": 1.18, "shortest_distance_across_A": 2.19, "interface_dipole_eV": 0.75}, "standard_errors": {}, "definitions": {"electron_barrier_eV": "The substrate's conduction edge less the Fermi level.", "hole_barrier_eV": "The Fermi level less the substrate's valence edge.", "work_of_separation_J_per_m2": "The energy to part the interface into two relaxed slabs, with the film still strained.", "shortest_distance_across_A": "The shortest distance between an atom of the substrate and one of the film.", "interface_dipole_eV": "How far joining raises the film's levels against the substrate's, from where a common vacuum level puts them."}, "search": ["the learned potential PET-MAD, with D3's dispersion, relaxed 32 placings, and has a work of separation of 1.15 J/m² for this one", "BaS₃ ends, before relaxing and in one cell of its face, in S, Ba at 0.6 Å, S₂ at 1.3 Å, S₂ at 1.6 Å", "PtSi ends, before relaxing and in one cell of its face, in Pt₂Si, Si at 0.9 Å, Si at 1.7 Å, Pt₂Si at 2.5 Å"], "other_endings": [], "bonding": "shortest distance across 2.19 Å (Si–S, the film's atom first); contacts within 1.17 times their covalent radii and 0.7 Å of both atoms' shortest: Si–S 1.8 per nm² at 2.19 Å, Pt–S 3.6 per nm² at 2.38–2.43 Å, Si–Ba 1.8 per nm² at 3.68 Å, Pt–Ba 3.6 per nm² at 3.75–3.83 Å", "structure": {"cell_A": [[6.869, 0.0, 0.0], [0.0, 8.032, 0.0], [0.0, 0.0, 48.0]], "symbols": "S Ba S S S S Ba S S Ba S S S S Ba S S Ba S S S S Ba S S Ba S S S S Ba S S Ba S S S S Ba S S Ba S S S S Ba S Pt Pt Si Si Si Si Pt Pt Pt Pt Si Si Si Si Pt Pt Pt Pt Si Si Si Si Pt Pt Pt Pt Si Si Si Si Pt Pt Pt Pt Si Si Si Si Pt Pt Pt Pt Si Si Si Si Pt Pt", "substrate_atoms": 48, "positions_from_the_learned_potential_A": [[4.63, 2.55, 7.1], [3.44, 7.82, 7.93], [2.29, 4.75, 8.37], [0.06, 7.42, 8.4], [3.5, 3.09, 8.75], [5.66, 5.82, 8.68], [6.81, 2.9, 9.43], [1.19, 7.95, 10.06], [4.67, 0.55, 10.75], [3.42, 5.65, 11.28], [2.19, 2.69, 11.99], [6.86, 5.26, 12.01], [3.41, 1.05, 12.33], [5.64, 3.61, 12.34], [0.0, 0.6, 13.06], [1.23, 5.72, 13.61], [4.67, 6.45, 14.28], [3.43, 3.54, 14.84], [2.2, 0.53, 15.56], [0.0, 3.09, 15.58], [3.43, 6.92, 15.88], [5.64, 1.46, 15.9], [0.0, 6.48, 16.62], [1.23, 3.56, 17.17], [4.67, 4.29, 17.84], [3.43, 1.38, 18.4], [2.2, 6.4, 19.12], [0.0, 0.93, 19.14], [3.43, 4.76, 19.44], [5.64, 7.33, 19.46], [0.0, 4.32, 20.18], [1.23, 1.4, 20.73], [4.67, 2.14, 21.4], [3.43, 7.25, 21.96], [2.21, 4.2, 22.76], [6.85, 6.81, 22.62], [3.44, 2.55, 23.03], [5.59, 5.19, 22.87], [6.84, 2.14, 23.78], [1.21, 7.21, 24.25], [4.63, 7.87, 25.03], [3.37, 4.88, 25.68], [2.19, 1.92, 26.36], [6.57, 4.51, 25.92], [3.43, 0.3, 26.66], [5.88, 3.03, 27.21], [0.04, 7.72, 27.2], [1.73, 5.32, 28.38], [6.86, 4.51, 40.85], [5.14, 0.48, 40.82], [5.14, 2.88, 40.9], [5.14, 6.23, 40.19], [6.86, 0.27, 39.25], [0.0, 3.66, 38.67], [6.86, 6.03, 38.31], [5.15, 2.05, 38.31], [6.86, 0.35, 36.74], [5.14, 4.38, 36.71], [5.15, 6.74, 36.49], [5.14, 2.09, 35.88], [6.86, 4.08, 35.03], [6.86, 7.43, 34.37], [6.86, 1.76, 34.19], [5.13, 5.79, 34.16], [6.87, 4.13, 32.66], [5.08, 0.08, 32.57], [5.18, 2.49, 32.28], [5.14, 5.8, 31.64], [6.86, 7.76, 30.82], [6.77, 3.21, 29.21], [0.0, 5.43, 30.09], [5.33, 1.51, 30.15], [3.42, 4.51, 40.85], [1.71, 0.48, 40.82], [1.7, 2.88, 40.9], [1.71, 6.23, 40.19], [3.43, 0.27, 39.25], [3.44, 3.66, 38.67], [3.42, 6.03, 38.31], [1.72, 2.05, 38.31], [3.43, 0.35, 36.74], [1.71, 4.38, 36.71], [1.71, 6.74, 36.49], [1.71, 2.09, 35.88], [3.43, 4.08, 35.03], [3.43, 7.45, 34.4], [3.43, 1.79, 34.19], [1.73, 5.8, 34.17], [3.41, 4.08, 32.59], [1.78, 0.1, 32.56], [1.66, 2.48, 32.24], [1.7, 5.81, 31.7], [3.41, 7.94, 30.54], [3.41, 3.0, 30.11], [3.39, 5.45, 30.09], [1.44, 1.57, 30.08]], "relaxed_positions_A": [[4.63, 2.55, 7.1], [3.44, 7.82, 7.93], [2.29, 4.75, 8.37], [0.06, 7.42, 8.4], [3.5, 3.09, 8.75], [5.66, 5.82, 8.68], [6.81, 2.9, 9.43], [1.19, 7.95, 10.06], [4.67, 0.55, 10.75], [3.42, 5.65, 11.28], [2.19, 2.69, 11.99], [6.86, 5.26, 12.01], [3.41, 1.05, 12.33], [5.64, 3.61, 12.34], [0.0, 0.6, 13.06], [1.23, 5.72, 13.61], [4.67, 6.45, 14.28], [3.43, 3.54, 14.84], [2.2, 0.53, 15.56], [0.0, 3.09, 15.58], [3.43, 6.92, 15.88], [5.64, 1.46, 15.9], [0.0, 6.48, 16.62], [1.23, 3.56, 17.17], [4.67, 4.29, 17.84], [3.43, 1.38, 18.4], [2.2, 6.4, 19.12], [0.0, 0.93, 19.14], [3.43, 4.76, 19.44], [5.64, 7.33, 19.46], [0.0, 4.32, 20.18], [1.23, 1.4, 20.73], [4.67, 2.14, 21.4], [3.43, 7.25, 21.96], [2.21, 4.21, 22.76], [6.85, 6.81, 22.62], [3.44, 2.56, 23.02], [5.59, 5.19, 22.86], [6.86, 2.15, 23.77], [1.21, 7.21, 24.26], [4.65, 7.91, 24.98], [3.38, 4.9, 25.64], [2.21, 1.92, 26.41], [6.6, 4.54, 25.91], [3.46, 0.29, 26.63], [5.88, 3.03, 27.17], [0.01, 7.77, 27.17], [1.76, 5.44, 28.38], [6.87, 4.54, 40.86], [5.16, 0.52, 40.83], [5.15, 2.91, 40.91], [5.16, 6.26, 40.2], [6.87, 0.31, 39.26], [0.02, 3.7, 38.68], [6.87, 6.07, 38.32], [5.17, 2.09, 38.32], [6.88, 0.39, 36.75], [5.15, 4.41, 36.72], [5.16, 6.78, 36.5], [5.16, 2.13, 35.89], [6.87, 4.12, 35.04], [6.87, 7.44, 34.37], [6.87, 1.76, 34.22], [5.13, 5.78, 34.2], [6.86, 4.11, 32.66], [5.12, 0.04, 32.59], [5.18, 2.46, 32.32], [5.16, 5.74, 31.66], [6.88, 7.75, 30.85], [6.65, 3.21, 29.21], [0.02, 5.43, 30.09], [5.29, 1.49, 30.18], [3.43, 4.54, 40.86], [1.72, 0.52, 40.83], [1.72, 2.91, 40.91], [1.72, 6.26, 40.2], [3.44, 0.31, 39.26], [3.45, 3.7, 38.68], [3.44, 6.07, 38.32], [1.73, 2.09, 38.32], [3.44, 0.39, 36.75], [1.72, 4.41, 36.72], [1.73, 6.78, 36.5], [1.72, 2.13, 35.89], [3.44, 4.12, 35.04], [3.43, 7.45, 34.41], [3.46, 1.78, 34.22], [1.72, 5.79, 34.18], [3.43, 4.07, 32.61], [1.8, 0.13, 32.54], [1.67, 2.5, 32.26], [1.7, 5.81, 31.73], [3.43, 7.87, 30.68], [3.4, 2.99, 30.02], [3.37, 5.45, 30.13], [1.39, 1.64, 30.09]], "largest_force_eV_per_A": 0.071}, "notes_on_the_results": {"warnings": ["The crystals have begun to react or mix, and the values include that. These atoms have lost at least half of their shortest bonds to their own crystal, and are bonded to the other: 1 S of BaS₃ (from S to Pt)."]}, "run_times": ["structure search with the learned potential PET-MAD and D3 (96 atoms): 217 s on 16 vCPUs (AMD EPYC).", "r²SCAN+rVV10 potentials and edges of a bulk crystal in our DFT code (8 atoms): 10 s on 16 vCPUs (Intel Xeon).", "HSE06 band edges of a bulk crystal in our DFT code (8 atoms): 15 s on 16 vCPUs (Intel Xeon).", "r²SCAN+rVV10 relaxation of a slab in our DFT code, 3 runs (48 to 96 atoms): 54 to 132 s each on 16 vCPUs (AMD EPYC, Intel Xeon).", "r²SCAN+rVV10 single point of a slab in our DFT code, 3 runs (48 to 96 atoms): 44 to 207 s each on 16 vCPUs (AMD EPYC)."]}